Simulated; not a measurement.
{"formula": "CuNb4S8", "space_group": "P6_3/mmc", "property": "Bader charges", "method": {"name": "r²SCAN, with Bader's analysis of the density", "program": "our DFT code", "known_error": "In our tests on over 100 crystals, our DFT code's and VASP's mean charges of an element differed by 0.01 e in the median, and by about 0.3 e at most, in perchlorates, where our DFT code's match a calculation with all the electrons."}, "notes": ["Sites are numbered by element in the order of the structure's list, and are given only where an element's atoms differ by 0.05 e or more.", "A Bader charge is not an oxidation state: in a salt it's usually smaller, and in an alloy it also counts how the atoms share the space.", "Our own script averages the atoms' charges, and gives any maximum of the density on a bond between two like atoms of a non-metal or metalloid to those atoms.", "Electrons between the atoms, as in an electride, count as an atom's unless the density has a maximum there."], "caution": "The crystal's structure or ground state is in some doubt; see the notes after the results.", "values": {"mean_charges_e": {"Cu": 0.69, "Nb": 1.66, "S": -0.91}, "charges_of_unlike_sites_e": {"S1": -0.87, "S2": -0.93}, "mean_basin_volumes_Å3": {"Cu": 11.0, "Nb": 12.8, "S": 21.9}}, "structure": {"cell": {"a": 6.711, "c": 12.16}, "sites": [["Cu", "2a", 0, 0, 0], ["Nb", "2b", 0, 0, 0.25], ["Nb", "6h", 0.4929, 0.9858, 0.25], ["S", "4f", "1/3", "2/3", 0.1179], ["S", "12k", 0.1684, 0.3368, 0.6236]], "relaxed_in": "r²SCAN", "starting_structure": "a guess, made by putting other elements into another crystal's structure, and relaxing or resizing it with learned potentials"}, "ground_state": {"method": "r²SCAN", "program": "our DFT code", "energy_above_hull_meV_per_atom": 12, "magnetic_order": "none", "kind_of_order_is_decided_in_this_method": false}, "notes_on_the_results": {"notes": ["The remaining notes are on the crystal's structure and ground state.", "The crystal lies 12 meV per atom above another structure of this formula, one from our own calculations in space group P1.", "The magnetic order is undecided, since the lowest states are too close to rank with confidence."]}, "run_times": {"this_property": ["Our DFT code, r²SCAN single point with Bader charges (26 atoms, 256 k-points): 22 s on 16 vCPUs (AMD EPYC)."]}}